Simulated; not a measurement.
{"subject": "Diffusion of the Al interstitial, at charge +3, along the (01-12) twin boundary of Al2O3 (corundum)", "series": ["Interstitials diffusing along the (01-12) twin boundary of Al2O3 (corundum), in which the moving element or its charge changes", "Diffusion of the Al interstitial, at charge +3, along grain boundaries of Al2O3 (corundum), in which the boundary changes"], "method": "Plane-wave PAW r²SCAN, at a cutoff of 540 eV, with no spin–orbit coupling, zero-point energy, tunnelling or entropy. The periodic cell has 400 sites and one defect, 10.3 Å from its images. Its size is fixed, as are the atoms at its second boundary, 17.4 Å away. The perfect crystal's cell has 270 sites, and meshes that are about as dense. A learned potential proposed the defect's forms and the hops between them, some of several atoms at once, within about 4.5 Å of the boundary. An optimiser of ours then relaxed on r²SCAN's forces the forms that might be lowest, and the forms and saddles of the lowest routes, aiming at 0.03 eV/Å, on 2 k-points and with a Gaussian smearing of 0.01 eV. Those runs had no spin. Hops in which atoms pass from site to site in a ring round the cell were left out. Each relaxed hop was traced from end to end, in steps that move no atom by more than about 0.7 Å, so a short one may have no points but its ends and its top. No frequencies were calculated. Each energy is a single point on 2 k-points, with a search for lower electronic states, extrapolated from a smearing of 0.01 eV. In the hybrids that search is the program's lighter one. The other methods are such single points on r²SCAN's deciding structures, on 2 k-points, scaled to their own volume of Al2O3: HSE06 (510 eV, lengths × 0.9986), DD-PBE0 (510 eV, lengths × 0.9956) and PBEsol (510 eV, lengths × 1.0026). Lengths, charges and moments are r²SCAN's. DD-PBE0 is a dielectric-dependent hybrid, whose share of exact exchange, 0.322, is one over r²SCAN's electronic permittivity of the host. The cell's charge is fixed, on a uniform background, with no correction for its images. Levels are means over the k-points, counted from the perfect crystal's valence edge. One with little share near the defect is the host's. The cell's charge bends the bands, and so shifts them by tenths of an eV or more. A route is a chain of hops that carries the defect on without end, at least partly along the named direction, and its migration barrier is its highest point over that defect's lowest form. Of the host's atoms only Al was sent from site to site, so forms and routes with antisites weren't sought, though any that turned up count. They could raise or lower the barrier. The clean boundary has the crystal's composition, and a strongly bound defect may mean that a real one doesn't. Each migration barrier counts from the lowest state in its own cell, so where the boundary binds the mover it can have a higher one than the crystal and still carry more.", "known_errors": "In random cases with a gap, a second search, twice as hard and on another potential, changed the easiest direction's value by 0.14 eV on average (10% of the mean value), and by over 0.1 eV in 2 of 12, and the other direction's by 0.05 eV on average (3% of the mean value), and by over 0.1 eV in 1 of 10. In tests, mostly of metals' grain boundaries, a new search in a cell of about twice the area changed the easiest direction's value by 0.15 eV on average (8% of the mean value), and by over 0.1 eV in 7 of 12, and the other direction's by 0.13 eV on average (6% of the mean value), and by over 0.1 eV in 3 of 11. One ordered boundary or interface at 0 K isn't a real one, which is more disordered and has many routes.", "lab_check": "This sort missed its lab check, of migration barriers in oxides. The mean error of r²SCAN was 2.69 eV for 6 measured activation energies, none in HfO₂ (75% of their size, with all of ours too low). Differences between movers in one oxide were off by 2.33 eV, or 166% of their measured size. A measured one can include the cost of forming the defect, which a migration barrier doesn't.", "clean_boundary": {"method": "r²SCAN", "crystal": "corundum", "disorientation_deg": 86.01, "energy_J_m2": 0.719, "excess_volume_A": -0.01, "work_of_separation_J_m2": 3.14, "roomiest_hole_radius_A": 1.93, "roomiest_hole_radius_in_the_bulk_A": 1.93, "repeat_in_coincidence_cells": 1, "found_by": "A search of 1,008 trials on interatomic potentials, ranked by the learned PET-MAD, varied the grains' slide, the boundary's number of atoms and its repeat, at the crystal's composition. r²SCAN relaxed the lowest candidates, and this is the lowest of those that ended soundly, or the simplest that ties with it."}, "gap_of_the_perfect_crystal_eV": {"r²SCAN": 7.15, "HSE06": 8.17, "DD-PBE0": 9.82, "PBEsol": 6.04}, "in_the_perfect_crystal": [{"defect": "the Al interstitial", "searched": {"PET-MAD": {"starts": 78, "forms": 4, "paths": 97}, "r²SCAN": {"forms": 4, "paths": 2}}, "forms": [{"form": "A", "Al_atom_farthest_off_a_site": {"neighbours_A": {"O": [1.85, 1.85, 1.85, 1.85, 1.85, 1.85]}, "next_atom_beyond_those_A": 2.31, "Voronoi_volume_A3": 6.2, "from_the_nearest_Al_site_A": 1.92, "Bader_charge_e": 2.58}, "host_atoms_well_off_their_sites": 1, "levels": {"r²SCAN": {"highest_filled": {"eV": -0.08, "share_near_the_defect": 0.0}, "lowest_empty": {"eV": 7.38, "share_near_the_defect": 0.19}}, "HSE06": {"highest_filled": {"eV": -0.09, "share_near_the_defect": 0.0}, "lowest_empty": {"eV": 8.41, "share_near_the_defect": 0.19}}}, "over_the_lowest_form_eV": {"r²SCAN": 0.0}}, {"form": "B", "Al_atom_farthest_off_a_site": {"neighbours_A": {"O": [1.82, 1.82, 1.82, 1.92, 1.92, 1.92]}, "next_atom_beyond_those_A": 2.33, "Voronoi_volume_A3": 6.4, "from_the_nearest_Al_site_A": 1.77, "Bader_charge_e": 2.58}, "host_atoms_well_off_their_sites": 2, "levels": {"r²SCAN": {"highest_filled": {"eV": -0.08, "share_near_the_defect": 0.02}, "lowest_empty": {"eV": 7.33, "share_near_the_defect": 0.19}}}, "over_the_lowest_form_eV": {"r²SCAN": 1.07}}, {"form": "C", "Al_atom_farthest_off_a_site": {"neighbours_A": {"O": [1.66, 1.67, 1.77, 1.83]}, "next_atom_beyond_those_A": 2.31, "Voronoi_volume_A3": 7.4, "from_the_nearest_Al_site_A": 1.63, "Bader_charge_e": 2.54}, "host_atoms_well_off_their_sites": 2, "levels": {"r²SCAN": {"highest_filled": {"eV": -0.08, "share_near_the_defect": 0.01}, "lowest_empty": {"eV": 5.92, "share_near_the_defect": 0.85}}}, "over_the_lowest_form_eV": {"r²SCAN": 4.36}}, {"form": "D", "Al_atom_farthest_off_a_site": {"neighbours_A": {"O": [1.68, 1.69, 1.7, 1.9, 1.96]}, "next_atom_beyond_those_A": 2.26, "Voronoi_volume_A3": 6.4, "from_the_nearest_Al_site_A": 1.75, "Bader_charge_e": 2.54}, "host_atoms_well_off_their_sites": 1, "levels": {"r²SCAN": {"highest_filled": {"eV": -0.08, "share_near_the_defect": 0.0}, "lowest_empty": {"eV": 6.8, "share_near_the_defect": 0.51}}}, "over_the_lowest_form_eV": {"r²SCAN": 4.43}}], "main_hops": [{"hop": 1, "between_forms": ["A", "B"], "atoms_that_move_A": [["Al", 1.16]], "Al_at_the_top": {"neighbours_A": {"O": [1.74, 1.74, 1.74]}, "next_atom_beyond_those_A": 2.42, "Voronoi_volume_A3": 8.4, "Bader_charge_e": 2.57}, "levels": {"r²SCAN": {"highest_filled": {"eV": -0.09, "share_near_the_defect": 0.04}, "lowest_empty": {"eV": 7.24, "share_near_the_defect": 0.44}}}, "top_over_its_two_ends_eV": {"r²SCAN": [1.13, 0.07]}, "top_over_the_lowest_form_eV": {"r²SCAN": 1.13}}, {"hop": 2, "between_forms": ["B", "B"], "atoms_that_move_A": [["Al", 1.25]], "Al_at_the_top": {"neighbours_A": {"O": [1.67, 1.67, 1.67]}, "next_atom_beyond_those_A": 2.75, "Voronoi_volume_A3": 8.6, "Bader_charge_e": 2.55}, "levels": {"r²SCAN": {"highest_filled": {"eV": -0.09, "share_near_the_defect": 0.02}, "lowest_empty": {"eV": 7.1, "share_near_the_defect": 0.58}}, "HSE06": {"highest_filled": {"eV": -0.1, "share_near_the_defect": 0.02}, "lowest_empty": {"eV": 8.11, "share_near_the_defect": 0.58}}}, "top_over_its_two_ends_eV": {"r²SCAN": [0.35, 0.35]}, "top_over_the_lowest_form_eV": {"r²SCAN": 1.42}}], "lowest_route_in_any_direction": {"hops_in_a_repeat": 6, "repeat_A": 13.0, "highest_hop": 2, "migration_barrier_eV": {"r²SCAN": 1.42, "HSE06": 1.39, "DD-PBE0": 1.45, "PBEsol": 1.35}}}], "at_the_boundary": [{"defect": "the Al interstitial", "searched": {"PET-MAD": {"starts": 110, "forms": 12, "paths": 205}, "r²SCAN": {"forms": 12, "paths": 7, "further_tops_looked_at": 2}}, "forms": [{"form": "A", "Al_atom_farthest_off_a_site": {"height_A": 3.47, "neighbours_A": {"O": [1.84, 1.85, 1.85, 1.86, 1.87, 1.87]}, "next_atom_beyond_those_A": 2.32, "Voronoi_volume_A3": 6.2, "from_the_nearest_Al_site_A": 1.91, "Bader_charge_e": 2.58}, "host_atoms_well_off_their_sites": 1, "levels": {"r²SCAN": {"highest_filled": {"eV": 0.6, "share_near_the_defect": 0.0}, "lowest_empty": {"eV": 6.37, "share_near_the_defect": 0.18}}, "HSE06": {"highest_filled": {"eV": 0.58, "share_near_the_defect": 0.0}, "lowest_empty": {"eV": 7.38, "share_near_the_defect": 0.18}}}, "over_the_lowest_form_eV": {"r²SCAN": 0.0}}, {"form": "B", "Al_atom_farthest_off_a_site": {"height_A": 3.33, "neighbours_A": {"O": [1.8, 1.8, 1.81, 1.91, 2.04, 2.07]}, "next_atom_beyond_those_A": 2.47, "Voronoi_volume_A3": 7.0, "from_the_nearest_Al_site_A": 1.65, "Bader_charge_e": 2.59}, "host_atoms_well_off_their_sites": 3, "levels": {"r²SCAN": {"highest_filled": {"eV": 0.55, "share_near_the_defect": 0.0}, "lowest_empty": {"eV": 6.22, "share_near_the_defect": 0.12}}}, "over_the_lowest_form_eV": {"r²SCAN": 0.99}}, {"form": "C", "Al_atom_farthest_off_a_site": {"height_A": 3.51, "neighbours_A": {"O": [1.81, 1.84, 1.85, 1.86, 1.9, 1.91]}, "next_atom_beyond_those_A": 2.32, "Voronoi_volume_A3": 6.3, "from_the_nearest_Al_site_A": 1.89, "Bader_charge_e": 2.58}, "host_atoms_well_off_their_sites": 2, "levels": {"r²SCAN": {"highest_filled": {"eV": 0.53, "share_near_the_defect": 0.0}, "lowest_empty": {"eV": 6.09, "share_near_the_defect": 0.12}}}, "over_the_lowest_form_eV": {"r²SCAN": 1.59}}, {"form": "D", "Al_atom_farthest_off_a_site": {"height_A": 2.02, "neighbours_A": {"O": [1.7, 1.73, 1.8, 1.92, 1.95]}, "next_atom_beyond_those_A": 2.44, "Voronoi_volume_A3": 7.2, "from_the_nearest_Al_site_A": 1.23, "Bader_charge_e": 2.57}, "host_atoms_well_off_their_sites": 2, "levels": {"r²SCAN": {"highest_filled": {"eV": 0.5, "share_near_the_defect": 0.0}, "lowest_empty": {"eV": 6.0, "share_near_the_defect": 0.32}}}, "over_the_lowest_form_eV": {"r²SCAN": 1.62}}, {"form": "E", "Al_atom_farthest_off_a_site": {"height_A": 2.56, "neighbours_A": {"O": [1.7, 1.72, 1.89, 1.94, 1.95]}, "next_atom_beyond_those_A": 2.46, "Voronoi_volume_A3": 7.0, "from_the_nearest_Al_site_A": 1.69, "Bader_charge_e": 2.57}, "host_atoms_well_off_their_sites": 2, "levels": {"r²SCAN": {"highest_filled": {"eV": 0.58, "share_near_the_defect": 0.0}, "lowest_empty": {"eV": 6.15, "share_near_the_defect": 0.27}}}, "over_the_lowest_form_eV": {"r²SCAN": 1.74}}, {"form": "F", "Al_atom_farthest_off_a_site": {"height_A": 3.42, "neighbours_A": {"O": [1.8, 1.84, 1.86, 1.86, 1.87, 1.94], "Al": [2.32, 2.34]}, "next_atom_beyond_those_A": 2.81, "Voronoi_volume_A3": 6.3, "from_the_nearest_Al_site_A": 1.92, "Bader_charge_e": 2.58}, "host_atoms_well_off_their_sites": 2, "levels": {"r²SCAN": {"highest_filled": {"eV": 0.64, "share_near_the_defect": 0.0}, "lowest_empty": {"eV": 6.4, "share_near_the_defect": 0.16}}}, "over_the_lowest_form_eV": {"r²SCAN": 1.77}}, {"form": "G", "Al_atom_farthest_off_a_site": {"height_A": 3.41, "neighbours_A": {"O": [1.81, 1.83, 1.84, 1.87, 1.91, 1.93]}, "next_atom_beyond_those_A": 2.32, "Voronoi_volume_A3": 6.4, "from_the_nearest_Al_site_A": 1.9, "Bader_charge_e": 2.58}, "host_atoms_well_off_their_sites": 2, "levels": {"r²SCAN": {"highest_filled": {"eV": 0.62, "share_near_the_defect": 0.0}, "lowest_empty": {"eV": 6.37, "share_near_the_defect": 0.16}}}, "over_the_lowest_form_eV": {"r²SCAN": 1.79}}, {"form": "H", "Al_atom_farthest_off_a_site": {"height_A": 1.7, "neighbours_A": {"O": [1.7, 1.71, 1.82, 1.85, 2.04]}, "next_atom_beyond_those_A": 2.38, "Voronoi_volume_A3": 7.0, "from_the_nearest_Al_site_A": 1.36, "Bader_charge_e": 2.56}, "host_atoms_well_off_their_sites": 2, "levels": {"r²SCAN": {"highest_filled": {"eV": 0.51, "share_near_the_defect": 0.0}, "lowest_empty": {"eV": 5.84, "share_near_the_defect": 0.43}}}, "over_the_lowest_form_eV": {"r²SCAN": 1.82}}, {"form": "I", "Al_atom_farthest_off_a_site": {"height_A": 3.27, "neighbours_A": {"O": [1.78, 1.8, 1.8, 2.06, 2.06, 2.12]}, "next_atom_beyond_those_A": 2.56, "Voronoi_volume_A3": 7.5, "from_the_nearest_Al_site_A": 1.49, "Bader_charge_e": 2.59}, "host_atoms_well_off_their_sites": 3, "levels": {"r²SCAN": {"highest_filled": {"eV": 0.49, "share_near_the_defect": 0.0}, "lowest_empty": {"eV": 6.24, "share_near_the_defect": 0.05}}}, "over_the_lowest_form_eV": {"r²SCAN": 2.49}}], "main_hops": [{"hop": 1, "between_forms": ["A", "D"], "atoms_that_move_A": [["Al", 1.59], ["Al", 1.04]], "Al_at_the_top": {"height_A": 2.71, "neighbours_A": {"O": [1.7, 1.72, 1.84, 1.9, 2.13]}, "next_atom_beyond_those_A": 2.45, "Voronoi_volume_A3": 7.1, "Bader_charge_e": 2.57}, "levels": {"r²SCAN": {"highest_filled": {"eV": 0.59, "share_near_the_defect": 0.0}, "lowest_empty": {"eV": 6.19, "share_near_the_defect": 0.51}}}, "top_over_its_two_ends_eV": {"r²SCAN": [1.75, 0.13]}, "top_over_the_lowest_form_eV": {"r²SCAN": 1.75}}, {"hop": 2, "between_forms": ["D", "H"], "atoms_that_move_A": [["Al", 0.57]], "Al_at_the_top": {"height_A": 1.79, "neighbours_A": {"O": [1.69, 1.72, 1.79, 1.81]}, "next_atom_beyond_those_A": 2.24, "Voronoi_volume_A3": 7.2, "Bader_charge_e": 2.56}, "levels": {"r²SCAN": {"highest_filled": {"eV": 0.51, "share_near_the_defect": 0.0}, "lowest_empty": {"eV": 5.85, "share_near_the_defect": 0.47}}}, "top_over_its_two_ends_eV": {"r²SCAN": [0.21, 0.01]}, "top_over_the_lowest_form_eV": {"r²SCAN": 1.83}}, {"hop": 3, "between_forms": ["B", "A"], "atoms_that_move_A": [["Al", 1.61], ["Al", 1.03]], "Al_at_the_top": {"height_A": 2.06, "neighbours_A": {"O": [1.68, 1.7, 1.72]}, "next_atom_beyond_those_A": 2.38, "Voronoi_volume_A3": 8.0, "Bader_charge_e": 2.57}, "levels": {"r²SCAN": {"highest_filled": {"eV": 0.56, "share_near_the_defect": 0.0}, "lowest_empty": {"eV": 5.92, "share_near_the_defect": 0.68}}}, "top_over_its_two_ends_eV": {"r²SCAN": [0.87, 1.86]}, "top_over_the_lowest_form_eV": {"r²SCAN": 1.86}}, {"hop": 4, "between_forms": ["B", "H"], "atoms_that_move_A": [["Al", 1.41]], "Al_at_the_top": {"height_A": 2.89, "neighbours_A": {"O": [1.7, 1.71, 1.77]}, "next_atom_beyond_those_A": 2.41, "Voronoi_volume_A3": 8.4, "Bader_charge_e": 2.57}, "levels": {"r²SCAN": {"highest_filled": {"eV": 0.56, "share_near_the_defect": 0.0}, "lowest_empty": {"eV": 5.9, "share_near_the_defect": 0.56}}, "HSE06": {"highest_filled": {"eV": 0.54, "share_near_the_defect": 0.0}, "lowest_empty": {"eV": 6.91, "share_near_the_defect": 0.56}}}, "top_over_its_two_ends_eV": {"r²SCAN": [1.21, 0.38]}, "top_over_the_lowest_form_eV": {"r²SCAN": 2.2}}, {"hop": 5, "between_forms": ["D", "B"], "atoms_that_move_A": [["Al", 1.48]], "Al_at_the_top": {"height_A": 2.88, "neighbours_A": {"O": [1.7, 1.7, 1.8]}, "next_atom_beyond_those_A": 2.31, "Voronoi_volume_A3": 8.2, "Bader_charge_e": 2.57}, "levels": {"r²SCAN": {"highest_filled": {"eV": 0.57, "share_near_the_defect": 0.0}, "lowest_empty": {"eV": 5.93, "share_near_the_defect": 0.58}}}, "top_over_its_two_ends_eV": {"r²SCAN": [0.59, 1.22]}, "top_over_the_lowest_form_eV": {"r²SCAN": 2.21}}, {"hop": 6, "between_forms": ["A", "I"], "atoms_that_move_A": [["Al", 1.8], ["Al", 1.74], ["Al", 1.07]], "Al_at_the_top": {"height_A": 0.21, "neighbours_A": {"O": [1.72, 1.75, 1.81, 1.81, 2.06]}, "next_atom_beyond_those_A": 2.46, "Voronoi_volume_A3": 7.0, "Bader_charge_e": 2.56}, "levels": {"r²SCAN": {"highest_filled": {"eV": 0.55, "share_near_the_defect": 0.0}, "lowest_empty": {"eV": 5.84, "share_near_the_defect": 0.78}}}, "top_over_its_two_ends_eV": {"r²SCAN": [2.73, 0.24]}, "top_over_the_lowest_form_eV": {"r²SCAN": 2.73}}, {"hop": 7, "between_forms": ["I", "D"], "atoms_that_move_A": [["Al", 1.34]], "Al_at_the_top": {"height_A": 3.01, "neighbours_A": {"O": [1.72, 1.74, 1.74]}, "next_atom_beyond_those_A": 2.49, "Voronoi_volume_A3": 8.5, "Bader_charge_e": 2.58}, "levels": {"r²SCAN": {"highest_filled": {"eV": 0.5, "share_near_the_defect": 0.0}, "lowest_empty": {"eV": 6.13, "share_near_the_defect": 0.35}}, "HSE06": {"highest_filled": {"eV": 0.48, "share_near_the_defect": 0.0}, "lowest_empty": {"eV": 7.14, "share_near_the_defect": 0.35}}}, "top_over_its_two_ends_eV": {"r²SCAN": [0.3, 1.17]}, "top_over_the_lowest_form_eV": {"r²SCAN": 2.79}}], "lowest_route_along_[2-1-10]": {"hops_in_a_repeat": 8, "repeat_A": {"[2-1-10]": 4.76, "[01-1-1]": 10.26}, "highest_hop": 7, "migration_barrier_eV": {"r²SCAN": 2.79, "HSE06": 2.77, "DD-PBE0": 2.85, "PBEsol": 2.69}}, "lowest_route_along_[01-1-1]": {"hops_in_a_repeat": 8, "repeat_A": {"[2-1-10]": 0.0, "[01-1-1]": 5.13}, "highest_hop": 4, "migration_barrier_eV": {"r²SCAN": 2.2, "HSE06": 2.19, "DD-PBE0": 2.27, "PBEsol": 2.13}}}], "result": {"in the perfect crystal": {"migration_barrier_eV": {"r²SCAN": 1.42, "HSE06": 1.39, "DD-PBE0": 1.45, "PBEsol": 1.35}}, "along [2-1-10]": {"migration_barrier_eV": {"r²SCAN": 2.79, "HSE06": 2.77, "DD-PBE0": 2.85, "PBEsol": 2.69}}, "along [01-1-1]": {"migration_barrier_eV": {"r²SCAN": 2.2, "HSE06": 2.19, "DD-PBE0": 2.27, "PBEsol": 2.13}}, "easiest_direction_less_the_perfect_crystal_eV": {"r²SCAN": 0.79, "HSE06": 0.8, "DD-PBE0": 0.83, "PBEsol": 0.78}, "agreement": "The methods agree on the sign. In r²SCAN, HSE06, DD-PBE0 and PBEsol the migration barrier is higher along the boundary. They span 0.05 eV, or 6% of the largest. A charged cell gives no segregation energy, so this doesn't say whether the boundary carries more or less than the crystal. A barrier can be higher only because the defect is bound.", "log10_rates": {"about": "The common logarithm of (kT/h) exp(−E/kT), per second, with that migration barrier as E. The prefactor is assumed, and entropies and correlation are left out, so it may be off by a few powers of ten. It's for a defect that is already there.", "at_400_C": {"easiest direction": {"r²SCAN": -3.3, "HSE06": -3.2, "DD-PBE0": -3.8, "PBEsol": -2.8, "spread": 1.0}, "perfect crystal": {"r²SCAN": 2.5, "HSE06": 2.7, "DD-PBE0": 2.3, "PBEsol": 3.0, "spread": 0.7}}, "at_1000_C": {"easiest direction": {"r²SCAN": 4.7, "HSE06": 4.8, "DD-PBE0": 4.4, "PBEsol": 5.0, "spread": 0.6}, "perfect crystal": {"r²SCAN": 7.8, "HSE06": 7.9, "DD-PBE0": 7.7, "PBEsol": 8.1, "spread": 0.4}}}}, "structures": {"of": "the Al interstitial, at the boundary, relaxed in r²SCAN", "cell_A": [[9.519, 5.1299, 0.0], [0.0, 10.2597, 0.0], [0.0, 0.0, 34.7817]], "boundary_at_z_A": 17.39, "symbols": "O O O O O O O O O O O O O O O O O O O O O O O O O O O O O O O O Al Al Al Al Al Al Al Al Al Al Al Al Al Al Al Al O O O O O O O O O O O O O O O O O O O O O O O O O O O O O O O O O O O O O O O O O O O O O O O O O O O O O O O O O O O O O O O O O O O O O O O O O O O O O O O O O O O O O O O O O O O O O O O O O O O O O O O O O O O O O O O O O O O O O O O O O O O O O O O O O O O O O O O O O O O O O O O O O O O O O O O O O O O O O O O O O O O O O O O O O O O O O O O O O O O O O O O O O O O O O O O O O O O O O O O O O O O O O O O O Al Al Al Al Al Al Al Al Al Al Al Al Al Al Al Al Al Al Al Al Al Al Al Al Al Al Al Al Al Al Al Al Al Al Al Al Al Al Al Al Al Al Al Al Al Al Al Al Al Al Al Al Al Al Al Al Al Al Al Al Al Al Al Al Al Al Al Al Al Al Al Al Al Al Al Al Al Al Al Al Al Al Al Al Al Al Al Al Al Al Al Al Al Al Al Al Al Al Al Al Al Al Al Al Al Al Al Al Al Al Al Al Al Al Al Al Al Al Al Al Al Al Al Al Al Al Al Al Al Al Al Al Al Al Al Al Al Al Al Al Al Al Al Al Al", "lowest_form_A": [[0.5, 3.77, 0.65], [4.26, 1.21, 0.65], [2.63, 4.59, 1.75], [2.13, 2.02, 1.75], [4.51, 2.02, 33.03], [0.25, 4.59, 33.03], [2.88, 3.77, 34.13], [1.88, 1.21, 34.13], [0.5, 8.9, 0.65], [4.26, 6.34, 0.65], [2.63, 9.72, 1.75], [2.13, 7.15, 1.75], [4.51, 7.15, 33.03], [0.25, 9.72, 33.03], [2.88, 8.9, 34.13], [1.88, 6.34, 34.13], [5.26, 8.9, 0.65], [9.02, 6.34, 0.65], [7.39, 9.72, 1.75], [6.89, 7.15, 1.75], [9.27, 7.15, 33.03], [5.01, 9.72, 33.03], [7.64, 8.9, 34.13], [6.64, 6.34, 34.13], [5.26, 14.03, 0.65], [9.02, 11.47, 0.65], [7.39, 14.85, 1.75], [6.89, 12.28, 1.75], [9.27, 12.28, 33.03], [5.01, 14.85, 33.03], [7.64, 14.03, 34.13], [6.64, 11.47, 34.13], [3.55, 3.13, 1.0], [1.21, 0.56, 1.0], [3.59, 0.56, 33.78], [1.17, 3.13, 33.78], [3.55, 8.26, 1.0], [1.21, 5.69, 1.0], [3.59, 5.69, 33.78], [1.17, 8.26, 33.78], [8.31, 8.26, 1.0], [5.97, 5.69, 1.0], [8.35, 5.69, 33.78], [5.93, 8.26, 33.78], [8.31, 13.39, 1.0], [5.97, 10.82, 1.0], [8.35, 10.82, 33.78], [5.93, 13.39, 33.78], [0.46, 0.1, 2.79], [4.3, 2.67, 2.79], [2.84, 0.98, 4.15], [1.92, 3.54, 4.15], [0.27, 1.65, 5.21], [4.49, 4.21, 5.21], [1.93, 4.9, 6.28], [2.84, 2.33, 6.28], [4.3, 0.63, 7.62], [0.46, 3.2, 7.62], [2.11, 1.3, 8.7], [2.64, 3.86, 8.71], [0.45, 4.55, 9.74], [4.3, 1.99, 9.76], [2.86, 0.31, 11.1], [1.92, 2.86, 11.14], [4.49, 3.5, 12.18], [0.26, 0.98, 12.16], [1.91, 4.26, 13.36], [2.84, 1.64, 13.26], [4.27, 5.04, 14.62], [0.46, 2.39, 14.61], [2.14, 0.5, 15.66], [2.63, 3.05, 15.71], [4.26, 1.32, 16.75], [0.44, 3.88, 16.8], [1.9, 1.28, 18.09], [2.87, 3.89, 18.06], [0.25, 3.04, 19.17], [4.51, 0.49, 19.16], [2.85, 2.43, 20.19], [1.91, 4.99, 20.2], [0.45, 1.56, 21.57], [4.31, 4.13, 21.56], [2.65, 0.88, 22.61], [2.11, 3.45, 22.61], [4.3, 2.78, 23.69], [0.46, 0.22, 23.69], [1.92, 1.93, 25.04], [2.83, 4.5, 25.03], [4.49, 1.26, 26.1], [0.27, 3.82, 26.1], [2.84, 3.15, 27.17], [1.92, 0.59, 27.17], [0.46, 2.3, 28.51], [4.3, 4.87, 28.51], [2.11, 4.19, 29.58], [2.65, 1.63, 29.58], [4.3, 3.52, 30.64], [0.46, 0.96, 30.64], [1.92, 2.66, 32.0], [2.84, 0.09, 32.0], [0.46, 5.23, 2.79], [4.3, 7.8, 2.79], [2.84, 6.11, 4.15], [1.92, 8.67, 4.15], [0.27, 6.78, 5.21], [4.49, 9.34, 5.21], [1.92, 10.03, 6.27], [2.83, 7.46, 6.28], [4.29, 5.76, 7.62], [0.46, 8.32, 7.62], [2.12, 6.43, 8.71], [2.65, 9.0, 8.68], [0.45, 9.7, 9.72], [4.32, 7.1, 9.74], [2.85, 5.41, 11.14], [1.96, 8.03, 11.05], [4.46, 8.62, 12.19], [0.41, 6.1, 12.25], [1.91, 9.38, 13.22], [2.72, 6.75, 13.31], [4.3, 10.15, 14.61], [0.46, 7.52, 14.44], [1.99, 5.66, 15.57], [2.6, 8.2, 15.64], [4.23, 6.44, 16.74], [0.5, 8.99, 16.72], [1.9, 6.42, 18.07], [2.87, 8.99, 18.05], [0.26, 8.17, 19.14], [4.51, 5.62, 19.15], [2.84, 7.55, 20.2], [1.92, 10.11, 20.21], [0.45, 6.69, 21.56], [4.31, 9.26, 21.56], [2.65, 6.01, 22.61], [2.11, 8.58, 22.61], [4.3, 7.91, 23.69], [0.46, 5.35, 23.69], [1.92, 7.06, 25.04], [2.83, 9.63, 25.04], [4.49, 6.38, 26.1], [0.27, 8.95, 26.1], [2.84, 8.28, 27.17], [1.92, 5.72, 27.17], [0.46, 7.43, 28.51], [4.3, 10.0, 28.51], [2.11, 9.32, 29.58], [2.65, 6.76, 29.58], [4.3, 8.65, 30.64], [0.46, 6.09, 30.64], [1.92, 7.79, 32.0], [2.84, 5.22, 32.0], [5.22, 5.23, 2.79], [9.06, 7.8, 2.79], [7.6, 6.11, 4.15], [6.68, 8.67, 4.15], [5.03, 6.78, 5.21], [9.25, 9.34, 5.21], [6.69, 10.03, 6.28], [7.59, 7.46, 6.27], [9.05, 5.77, 7.62], [5.23, 8.32, 7.62], [6.87, 6.43, 8.69], [7.41, 8.99, 8.7], [5.22, 9.68, 9.76], [9.06, 7.12, 9.76], [7.59, 5.42, 11.1], [6.67, 7.97, 11.12], [9.27, 8.66, 12.18], [5.0, 6.08, 12.2], [6.66, 9.3, 13.25], [7.61, 6.75, 13.24], [9.2, 10.17, 14.51], [5.24, 7.6, 14.61], [6.89, 5.67, 15.64], [7.42, 8.25, 15.65], [9.02, 6.42, 16.76], [5.27, 9.02, 16.75], [6.64, 6.45, 18.06], [7.61, 9.0, 18.1], [5.01, 8.18, 19.16], [9.27, 5.61, 19.16], [7.6, 7.55, 20.2], [6.67, 10.13, 20.2], [5.21, 6.69, 21.56], [9.06, 9.26, 21.56], [7.41, 6.01, 22.61], [6.87, 8.58, 22.61], [9.05, 7.91, 23.69], [5.22, 5.35, 23.69], [6.68, 7.06, 25.04], [7.59, 9.63, 25.04], [9.25, 6.38, 26.1], [5.03, 8.95, 26.1], [7.6, 8.28, 27.17], [6.68, 5.72, 27.17], [5.22, 7.43, 28.51], [9.06, 10.0, 28.51], [6.87, 9.32, 29.58], [7.41, 6.76, 29.58], [9.06, 8.65, 30.64], [5.22, 6.09, 30.64], [6.68, 7.79, 32.0], [7.6, 5.22, 32.0], [5.22, 10.36, 2.79], [9.06, 12.93, 2.79], [7.6, 11.24, 4.15], [6.68, 13.8, 4.15], [5.03, 11.91, 5.21], [9.25, 14.47, 5.21], [6.68, 15.16, 6.28], [7.59, 12.59, 6.28], [9.06, 10.9, 7.63], [5.22, 13.46, 7.63], [6.88, 11.56, 8.71], [7.41, 14.12, 8.7], [5.21, 14.81, 9.76], [9.08, 12.24, 9.79], [7.63, 10.54, 11.12], [6.65, 13.1, 11.11], [9.22, 13.82, 12.1], [5.03, 11.2, 12.19], [6.67, 14.44, 13.24], [7.62, 11.86, 13.23], [9.06, 15.25, 14.59], [5.22, 12.72, 14.61], [6.93, 10.78, 15.63], [7.39, 13.37, 15.64], [9.03, 11.61, 16.72], [5.28, 14.16, 16.75], [6.65, 11.57, 18.05], [7.64, 14.14, 18.06], [5.02, 13.32, 19.15], [9.26, 10.75, 19.14], [7.61, 12.69, 20.19], [6.68, 15.25, 20.19], [5.21, 11.82, 21.56], [9.07, 14.38, 21.56], [7.41, 11.15, 22.61], [6.87, 13.71, 22.61], [9.05, 13.04, 23.69], [5.22, 10.48, 23.69], [6.68, 12.19, 25.04], [7.59, 14.76, 25.04], [9.25, 11.52, 26.1], [5.03, 14.08, 26.1], [7.6, 13.41, 27.17], [6.68, 10.85, 27.17], [5.22, 12.56, 28.51], [9.06, 15.13, 28.51], [6.87, 14.45, 29.58], [7.41, 11.89, 29.58], [9.06, 13.78, 30.64], [5.22, 11.22, 30.64], [6.68, 12.92, 32.0], [7.6, 10.35, 32.0], [1.18, 3.45, 2.43], [3.57, 0.88, 2.43], [1.19, 0.21, 4.47], [3.57, 2.77, 4.47], [1.19, 3.1, 5.88], [3.57, 0.54, 5.89], [1.19, 5.0, 7.94], [3.57, 2.43, 7.94], [3.58, 0.2, 9.35], [1.18, 2.75, 9.35], [3.58, 2.07, 11.43], [1.2, 4.61, 11.36], [3.64, 4.93, 12.87], [1.18, 2.38, 12.88], [3.6, 1.65, 14.96], [1.2, 5.9, 13.92], [1.22, 1.82, 16.51], [3.59, 4.53, 16.47], [1.17, 4.51, 18.49], [3.6, 1.96, 18.46], [1.2, 1.64, 19.92], [3.57, 4.21, 19.9], [1.19, 4.9, 21.96], [3.57, 2.34, 21.95], [1.19, 2.02, 23.37], [3.57, 4.58, 23.37], [3.57, 2.71, 25.42], [1.19, 0.14, 25.42], [1.19, 2.38, 26.83], [3.57, 4.95, 26.83], [3.57, 3.07, 28.88], [1.19, 0.51, 28.88], [3.57, 0.18, 30.29], [1.19, 2.75, 30.29], [3.56, 3.44, 32.33], [1.2, 0.88, 32.33], [1.18, 8.58, 2.43], [3.57, 6.01, 2.43], [1.19, 5.34, 4.47], [3.57, 7.9, 4.47], [1.19, 8.23, 5.88], [3.57, 5.67, 5.88], [1.19, 10.13, 7.93], [3.57, 7.56, 7.94], [3.58, 5.32, 9.36], [1.19, 7.89, 9.33], [3.6, 7.2, 11.39], [1.19, 9.93, 11.32], [3.58, 10.11, 12.88], [1.18, 7.84, 12.65], [3.64, 6.84, 14.99], [1.19, 9.37, 14.95], [1.21, 7.18, 16.57], [3.56, 9.67, 16.44], [1.18, 9.65, 18.49], [3.59, 7.09, 18.47], [1.2, 6.77, 19.91], [3.57, 9.34, 19.91], [1.19, 10.03, 21.96], [3.57, 7.47, 21.96], [1.19, 7.15, 23.37], [3.57, 9.71, 23.37], [3.57, 7.84, 25.42], [1.19, 5.27, 25.42], [1.19, 7.51, 26.83], [3.57, 10.08, 26.83], [3.57, 8.2, 28.88], [1.19, 5.64, 28.88], [3.57, 5.32, 30.29], [1.19, 7.88, 30.29], [3.56, 8.57, 32.33], [1.2, 6.01, 32.33], [5.94, 8.58, 2.43], [8.33, 6.01, 2.43], [5.95, 5.34, 4.47], [8.33, 7.9, 4.47], [5.95, 8.23, 5.88], [8.33, 5.67, 5.88], [5.96, 10.12, 7.94], [8.33, 7.56, 7.94], [8.31, 5.33, 9.35], [5.96, 7.89, 9.36], [8.32, 7.21, 11.43], [5.94, 9.76, 11.43], [8.26, 10.05, 12.84], [5.96, 7.52, 12.88], [8.32, 6.78, 14.96], [5.95, 9.36, 14.96], [5.99, 7.12, 16.46], [8.26, 9.69, 16.54], [5.92, 9.66, 18.47], [8.34, 7.08, 18.48], [5.95, 6.78, 19.9], [8.31, 9.34, 19.91], [5.94, 10.04, 21.96], [8.33, 7.47, 21.96], [5.95, 7.15, 23.37], [8.33, 9.71, 23.37], [8.33, 7.84, 25.42], [5.95, 5.27, 25.42], [5.95, 7.52, 26.83], [8.33, 10.08, 26.83], [8.33, 8.2, 28.88], [5.95, 5.64, 28.88], [8.33, 5.32, 30.29], [5.95, 7.88, 30.29], [8.32, 8.57, 32.33], [5.95, 6.01, 32.33], [5.94, 13.71, 2.43], [8.33, 11.14, 2.43], [5.95, 10.47, 4.47], [8.33, 13.03, 4.47], [5.95, 13.36, 5.88], [8.33, 10.8, 5.88], [5.95, 15.25, 7.94], [8.32, 12.69, 7.94], [8.33, 10.45, 9.36], [5.94, 13.02, 9.36], [8.27, 12.36, 11.41], [5.96, 14.89, 11.43], [8.3, 15.24, 12.88], [5.94, 12.65, 12.89], [8.27, 11.96, 14.97], [5.95, 14.5, 14.95], [5.96, 12.26, 16.45], [8.3, 14.81, 16.44], [5.94, 14.79, 18.46], [8.33, 12.23, 18.45], [5.96, 11.91, 19.9], [8.32, 14.47, 19.9], [5.95, 15.17, 21.95], [8.33, 12.6, 21.95], [5.95, 12.28, 23.37], [8.33, 14.84, 23.37], [8.33, 12.96, 25.42], [5.95, 10.4, 25.42], [5.95, 12.64, 26.83], [8.33, 15.21, 26.83], [8.33, 13.33, 28.88], [5.95, 10.77, 28.88], [8.33, 10.44, 30.29], [5.95, 13.01, 30.29], [8.32, 13.7, 32.33], [5.95, 11.14, 32.33], [1.16, 3.95, 15.17]], "top_of_the_easiest_route_A": [[0.5, 3.77, 0.65], [4.26, 1.21, 0.65], [2.63, 4.59, 1.75], [2.13, 2.02, 1.75], [4.51, 2.02, 33.03], [0.25, 4.59, 33.03], [2.88, 3.77, 34.13], [1.88, 1.21, 34.13], [0.5, 8.9, 0.65], [4.26, 6.34, 0.65], [2.63, 9.72, 1.75], [2.13, 7.15, 1.75], [4.51, 7.15, 33.03], [0.25, 9.72, 33.03], [2.88, 8.9, 34.13], [1.88, 6.34, 34.13], [5.26, 8.9, 0.65], [9.02, 6.34, 0.65], [7.39, 9.72, 1.75], [6.89, 7.15, 1.75], [9.27, 7.15, 33.03], [5.01, 9.72, 33.03], [7.64, 8.9, 34.13], [6.64, 6.34, 34.13], [5.26, 14.03, 0.65], [9.02, 11.47, 0.65], [7.39, 14.85, 1.75], [6.89, 12.28, 1.75], [9.27, 12.28, 33.03], [5.01, 14.85, 33.03], [7.64, 14.03, 34.13], [6.64, 11.47, 34.13], [3.55, 3.13, 1.0], [1.21, 0.56, 1.0], [3.59, 0.56, 33.78], [1.17, 3.13, 33.78], [3.55, 8.26, 1.0], [1.21, 5.69, 1.0], [3.59, 5.69, 33.78], [1.17, 8.26, 33.78], [8.31, 8.26, 1.0], [5.97, 5.69, 1.0], [8.35, 5.69, 33.78], [5.93, 8.26, 33.78], [8.31, 13.39, 1.0], [5.97, 10.82, 1.0], [8.35, 10.82, 33.78], [5.93, 13.39, 33.78], [0.46, 0.1, 2.79], [4.3, 2.66, 2.79], [2.84, 0.96, 4.14], [1.91, 3.52, 4.14], [0.26, 1.62, 5.21], [4.49, 4.19, 5.2], [1.92, 4.87, 6.27], [2.83, 2.31, 6.27], [4.29, 0.59, 7.62], [0.46, 3.15, 7.61], [2.1, 1.25, 8.68], [2.64, 3.82, 8.68], [0.45, 4.5, 9.74], [4.3, 1.94, 9.74], [2.83, 0.22, 11.1], [1.91, 2.78, 11.08], [4.49, 3.47, 12.17], [0.26, 0.88, 12.17], [1.96, 4.08, 13.19], [2.84, 1.57, 13.23], [4.3, 5.0, 14.6], [0.47, 2.37, 14.6], [2.19, 0.5, 15.59], [2.59, 3.03, 15.7], [4.27, 1.34, 16.74], [0.4, 4.37, 16.74], [1.89, 1.39, 18.06], [2.86, 3.94, 18.06], [0.26, 3.17, 19.12], [4.49, 0.52, 19.13], [2.86, 2.5, 20.2], [1.92, 5.04, 20.23], [0.46, 1.66, 21.59], [4.32, 4.18, 21.58], [2.66, 0.95, 22.63], [2.12, 3.51, 22.63], [4.31, 2.84, 23.7], [0.47, 0.28, 23.7], [1.94, 1.98, 25.05], [2.84, 4.54, 25.04], [4.5, 1.3, 26.1], [0.28, 3.86, 26.1], [2.85, 3.19, 27.17], [1.92, 0.63, 27.17], [0.46, 2.33, 28.52], [4.31, 4.9, 28.52], [2.12, 4.21, 29.58], [2.65, 1.65, 29.58], [4.3, 3.54, 30.64], [0.46, 0.98, 30.64], [1.92, 2.67, 32.0], [2.84, 0.1, 32.0], [0.46, 5.22, 2.79], [4.3, 7.79, 2.79], [2.84, 6.09, 4.14], [1.92, 8.65, 4.14], [0.26, 6.76, 5.2], [4.49, 9.32, 5.2], [1.92, 10.0, 6.27], [2.83, 7.44, 6.27], [4.29, 5.73, 7.61], [0.46, 8.29, 7.61], [2.1, 6.39, 8.69], [2.64, 8.95, 8.69], [0.44, 9.63, 9.75], [4.3, 7.07, 9.75], [2.85, 5.36, 11.1], [1.91, 7.93, 11.08], [4.48, 8.59, 12.18], [0.26, 6.02, 12.15], [1.91, 9.25, 13.24], [2.82, 6.71, 13.24], [4.3, 10.14, 14.59], [0.36, 7.53, 14.5], [2.17, 5.56, 15.53], [2.49, 8.21, 15.72], [4.23, 6.48, 16.76], [0.51, 9.42, 16.83], [2.0, 6.46, 18.15], [2.76, 9.04, 18.02], [0.42, 8.27, 19.06], [4.54, 5.64, 19.2], [2.88, 7.62, 20.23], [1.94, 10.24, 20.22], [0.47, 6.77, 21.58], [4.32, 9.32, 21.58], [2.66, 6.08, 22.63], [2.13, 8.65, 22.62], [4.31, 7.97, 23.7], [0.47, 5.41, 23.7], [1.94, 7.11, 25.05], [2.84, 9.68, 25.04], [4.5, 6.43, 26.1], [0.28, 8.99, 26.1], [2.85, 8.32, 27.17], [1.92, 5.76, 27.17], [0.46, 7.46, 28.52], [4.31, 10.03, 28.52], [2.12, 9.34, 29.58], [2.65, 6.78, 29.58], [4.3, 8.67, 30.64], [0.46, 6.1, 30.64], [1.92, 7.8, 32.0], [2.84, 5.23, 32.0], [5.22, 5.22, 2.78], [9.06, 7.79, 2.79], [7.6, 6.09, 4.14], [6.67, 8.65, 4.15], [5.02, 6.76, 5.2], [9.25, 9.32, 5.2], [6.68, 10.0, 6.27], [7.59, 7.43, 6.27], [9.05, 5.72, 7.62], [5.22, 8.29, 7.62], [6.86, 6.39, 8.69], [7.4, 8.95, 8.68], [5.21, 9.63, 9.75], [9.05, 7.06, 9.75], [7.59, 5.36, 11.11], [6.66, 7.92, 11.1], [9.25, 8.57, 12.18], [5.04, 6.01, 12.19], [6.69, 9.28, 13.23], [7.59, 6.7, 13.24], [9.18, 10.1, 14.56], [5.17, 7.59, 14.61], [6.89, 5.7, 15.66], [7.34, 8.21, 15.59], [9.01, 6.63, 16.76], [5.25, 9.05, 16.75], [6.63, 6.51, 18.06], [7.6, 9.04, 18.07], [5.0, 8.24, 19.16], [9.25, 5.76, 19.22], [7.61, 7.65, 20.21], [6.68, 10.2, 20.19], [5.23, 6.76, 21.58], [9.08, 9.33, 21.57], [7.42, 6.08, 22.62], [6.88, 8.65, 22.62], [9.06, 7.98, 23.7], [5.24, 5.4, 23.7], [6.7, 7.11, 25.05], [7.6, 9.68, 25.05], [9.26, 6.43, 26.1], [5.04, 8.99, 26.1], [7.61, 8.32, 27.17], [6.68, 5.76, 27.17], [5.22, 7.46, 28.52], [9.07, 10.03, 28.52], [6.88, 9.34, 29.58], [7.41, 6.78, 29.58], [9.06, 8.67, 30.64], [5.22, 6.1, 30.64], [6.68, 7.8, 32.0], [7.6, 5.23, 32.0], [5.22, 10.35, 2.79], [9.06, 12.92, 2.79], [7.6, 11.22, 4.14], [6.67, 13.78, 4.14], [5.02, 11.88, 5.21], [9.25, 14.45, 5.2], [6.68, 15.13, 6.27], [7.59, 12.56, 6.27], [9.05, 10.85, 7.61], [5.21, 13.42, 7.61], [6.87, 11.52, 8.68], [7.4, 14.08, 8.69], [5.2, 14.77, 9.73], [9.06, 12.2, 9.73], [7.6, 10.48, 11.07], [6.65, 13.08, 11.08], [9.21, 13.7, 12.18], [5.01, 11.15, 12.16], [6.76, 14.31, 13.33], [7.52, 11.8, 13.12], [9.04, 15.24, 14.61], [5.25, 12.7, 14.61], [6.97, 10.8, 15.66], [7.34, 13.46, 15.76], [9.29, 12.11, 16.9], [5.25, 14.19, 16.77], [6.69, 11.64, 18.06], [7.66, 14.24, 18.12], [5.02, 13.36, 19.16], [9.28, 10.86, 19.17], [7.65, 12.78, 20.19], [6.67, 15.33, 20.23], [5.23, 11.88, 21.56], [9.1, 14.46, 21.54], [7.42, 11.21, 22.61], [6.89, 13.77, 22.61], [9.07, 13.11, 23.69], [5.24, 10.54, 23.7], [6.7, 12.24, 25.04], [7.6, 14.81, 25.04], [9.26, 11.56, 26.1], [5.04, 14.12, 26.1], [7.61, 13.45, 27.17], [6.68, 10.89, 27.17], [5.22, 12.59, 28.52], [9.07, 15.16, 28.52], [6.88, 14.47, 29.58], [7.41, 11.91, 29.58], [9.06, 13.8, 30.64], [5.22, 11.23, 30.64], [6.68, 12.93, 32.0], [7.6, 10.36, 32.0], [1.18, 3.44, 2.43], [3.57, 0.88, 2.43], [1.19, 0.19, 4.47], [3.56, 2.75, 4.47], [1.19, 3.08, 5.88], [3.56, 0.51, 5.88], [1.18, 4.95, 7.94], [3.56, 2.39, 7.94], [3.56, 0.14, 9.35], [1.18, 2.71, 9.34], [3.56, 2.02, 11.4], [1.2, 4.58, 11.4], [3.58, 4.93, 12.86], [1.2, 2.31, 12.78], [3.61, 1.65, 14.91], [0.53, 6.1, 15.64], [1.25, 1.81, 16.38], [3.55, 4.55, 16.43], [1.18, 4.64, 18.45], [3.61, 2.02, 18.43], [1.19, 1.84, 19.97], [3.56, 4.25, 19.92], [1.2, 4.96, 21.98], [3.59, 2.4, 21.97], [1.2, 2.08, 23.39], [3.58, 4.64, 23.38], [3.58, 2.75, 25.44], [1.2, 0.19, 25.44], [1.2, 2.43, 26.84], [3.58, 4.99, 26.84], [3.58, 3.1, 28.9], [1.19, 0.53, 28.89], [3.57, 0.2, 30.3], [1.19, 2.77, 30.3], [3.57, 3.45, 32.34], [1.2, 0.88, 32.34], [1.18, 8.57, 2.43], [3.57, 6.01, 2.43], [1.19, 5.32, 4.47], [3.57, 7.88, 4.47], [1.19, 8.21, 5.88], [3.56, 5.64, 5.88], [1.18, 10.09, 7.93], [3.57, 7.52, 7.94], [3.56, 5.28, 9.35], [1.18, 7.84, 9.34], [3.58, 7.16, 11.41], [1.19, 9.72, 11.4], [3.56, 10.04, 12.84], [1.2, 7.48, 12.76], [3.52, 6.81, 14.95], [1.19, 9.36, 14.91], [1.35, 7.9, 17.33], [3.58, 9.71, 16.38], [1.18, 9.99, 18.56], [3.69, 7.06, 18.5], [1.25, 6.82, 19.97], [3.57, 9.39, 19.94], [1.21, 10.11, 21.98], [3.59, 7.53, 21.98], [1.2, 7.21, 23.38], [3.58, 9.78, 23.38], [3.58, 7.88, 25.44], [1.2, 5.32, 25.44], [1.2, 7.56, 26.84], [3.58, 10.12, 26.84], [3.58, 8.23, 28.9], [1.19, 5.66, 28.89], [3.57, 5.34, 30.3], [1.19, 7.9, 30.3], [3.57, 8.58, 32.34], [1.2, 6.01, 32.34], [5.94, 8.57, 2.43], [8.33, 6.01, 2.43], [5.95, 5.32, 4.47], [8.32, 7.88, 4.47], [5.95, 8.21, 5.88], [8.32, 5.64, 5.88], [5.94, 10.09, 7.94], [8.32, 7.52, 7.94], [8.32, 5.28, 9.35], [5.94, 7.85, 9.35], [8.3, 7.17, 11.41], [5.95, 9.72, 11.41], [8.35, 10.05, 12.84], [5.93, 7.49, 12.87], [8.31, 6.79, 14.91], [5.94, 9.38, 14.9], [5.92, 7.13, 16.4], [8.14, 9.57, 16.41], [5.91, 9.7, 18.45], [8.32, 7.2, 18.45], [5.99, 6.84, 19.93], [8.33, 9.44, 19.91], [5.96, 10.1, 21.96], [8.33, 7.55, 21.97], [5.96, 7.21, 23.38], [8.34, 9.78, 23.39], [8.34, 7.88, 25.44], [5.96, 5.32, 25.44], [5.96, 7.56, 26.84], [8.34, 10.12, 26.84], [8.34, 8.23, 28.89], [5.95, 5.66, 28.89], [8.33, 5.34, 30.3], [5.95, 7.9, 30.3], [8.33, 8.58, 32.34], [5.95, 6.01, 32.34], [5.94, 13.7, 2.43], [8.33, 11.14, 2.43], [5.95, 10.45, 4.47], [8.32, 13.01, 4.47], [5.95, 13.34, 5.88], [8.32, 10.77, 5.88], [5.94, 15.22, 7.93], [8.32, 12.65, 7.93], [8.33, 10.4, 9.34], [5.94, 12.97, 9.33], [8.3, 12.28, 11.35], [5.93, 14.86, 11.37], [8.32, 15.21, 12.83], [5.87, 12.63, 12.8], [8.11, 12.58, 14.5], [5.91, 14.53, 14.97], [5.99, 12.22, 16.43], [8.28, 14.95, 16.5], [5.93, 14.83, 18.45], [8.35, 12.33, 18.48], [5.98, 11.97, 19.9], [8.3, 14.6, 19.93], [5.95, 15.23, 21.97], [8.35, 12.67, 21.97], [5.97, 12.34, 23.38], [8.34, 14.91, 23.39], [8.34, 13.01, 25.44], [5.96, 10.45, 25.44], [5.96, 12.69, 26.84], [8.34, 15.25, 26.84], [8.34, 13.36, 28.89], [5.95, 10.79, 28.89], [8.33, 10.47, 30.3], [5.95, 13.03, 30.3], [8.33, 13.71, 32.34], [5.95, 11.14, 32.34], [1.28, 3.99, 14.83]]}, "run_times": ["search for forms and paths on the learned potential PET-MAD (401 atoms): 14,556 s on 16 vCPUs (AMD EPYC).", "r²SCAN relaxations of forms, paths and saddles in the DFT code, 46 runs (401 atoms): 216 to 2,358 s each on 16 vCPUs (AMD EPYC, Intel Xeon).", "search for forms and paths on the learned potential PET-MAD, 7 runs (271 to 401 atoms): 2 to 2,093 s each on 8 vCPUs (AMD EPYC, Intel Xeon).", "r²SCAN single point, with a search for lower electronic states, in the DFT code, 17 runs (400 to 401 atoms): 360 to 951 s each on 16 vCPUs (AMD EPYC, Intel Xeon, Intel Xeon 6975P-C).", "HSE06 stresses of the perfect crystal, for its lattice, in the DFT code (10 atoms): 20 s on 16 vCPUs (AMD EPYC).", "HSE06 single point, with a search for lower electronic states, in the DFT code, 5 runs (271 to 401 atoms): 28 to 60 s each on one H100.", "r²SCAN electronic permittivity of the perfect crystal (10 atoms): 19 s on 16 vCPUs (AMD EPYC).", "DD-PBE0 stresses of the perfect crystal, for its lattice, in the DFT code (10 atoms): 20 s on 16 vCPUs (AMD EPYC).", "DD-PBE0 single point, with a search for lower electronic states, in the DFT code, 5 runs (271 to 401 atoms): 41 to 90 s each on one H100.", "PBEsol stresses of the perfect crystal, for its lattice, in the DFT code (10 atoms): 5 s on 16 vCPUs (AMD EPYC).", "PBEsol single point, with a search for lower electronic states, in the DFT code, 3 runs (401 atoms): 17 to 19 s each on one H100.", "HSE06 single point, with a search for lower electronic states, in the DFT code, 2 runs (270 to 400 atoms): 27 to 50 s each on one H200.", "DD-PBE0 single point, with a search for lower electronic states, in the DFT code, 2 runs (270 to 400 atoms): 42 to 86 s each on one H200.", "PBEsol single point, with a search for lower electronic states, in the DFT code (400 atoms): 411 s on 16 vCPUs (AMD EPYC).", "r²SCAN band edges of the perfect crystal (10 atoms): 4 s on 16 vCPUs (AMD EPYC).", "HSE06 band edges of the perfect crystal (10 atoms): 11 s on 16 vCPUs (AMD EPYC).", "DD-PBE0 band edges of the perfect crystal (10 atoms): 11 s on 16 vCPUs (AMD EPYC).", "PBEsol band edges of the perfect crystal (10 atoms): 4 s on 16 vCPUs (AMD EPYC).", "r²SCAN relaxations of forms, paths and saddles in the DFT code, 31 runs (271 atoms): 155 to 838 s each on 8 vCPUs (AMD EPYC, Intel Xeon).", "r²SCAN single point, with a search for lower electronic states, in the DFT code, 7 runs (270 to 271 atoms): 257 to 1,095 s each on 8 vCPUs (AMD EPYC, AMD EPYC 9755, Intel Xeon).", "PBEsol single point, with a search for lower electronic states, in the DFT code, 3 runs (270 to 271 atoms): 216 to 661 s each on 8 vCPUs (AMD EPYC, Intel Xeon)."]}